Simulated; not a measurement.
{"formula": "Sr3PtP2", "space_group": "Pnma", "property": "effective masses", "method": {"name": "r²SCAN+rVV10 without spin–orbit coupling or phonons, as the bare bands' conductivity masses, averaged over each edge's carriers at 300 K", "program": "The DFT code and BoltzTraP2 26.3.1"}, "notes": ["A carrier's mass is the harmonic mean over directions.", "The distance to the next band is the least at one k-point, among the states within 0.1 eV of the edge.", "Spin–orbit coupling on its heavy atoms can change the masses markedly.", "Coordinates of k are in the reciprocal axes of the conventional cell."], "caution": "Some of these results are doubtful; see the notes after them.", "structure": {"cell": {"a": 11.854, "b": 4.376, "c": 12.034}, "sites": [["Sr", "4c", 0.0583, 0.25, 0.1196], ["Sr", "4c", 0.2083, 0.25, 0.8056], ["Sr", "4c", 0.3785, 0.25, 0.0505], ["Pt", "4c", 0.1203, 0.25, 0.3592], ["P", "4c", 0.3047, 0.25, 0.4848], ["P", "4c", 0.4718, 0.25, 0.813]], "relaxed_in": "r²SCAN+rVV10", "starting_structure": "a guess, made by putting other elements into a known structure and scaling its cell"}, "values": {"electron_mass_mₑ": 0.89, "electron_masses_by_direction_mₑ": {"along b": 0.65, "along c": 0.71, "along a": 2.4}, "electron_density_of_states_mass_mₑ": 1.2, "effective_density_of_conduction_states_at_300_K_per_cm3": 3.1e+19, "conduction_bottom_at": "Γ", "distance_to_the_next_conduction_band_eV": 0.0, "hole_mass_mₑ": 0.55, "hole_masses_by_direction_mₑ": {"along b": 0.2, "along a": 2.7, "along c": 6.6}, "hole_density_of_states_mass_mₑ": 1.9, "effective_density_of_valence_states_at_300_K_per_cm3": 6.8e+19, "valence_top_at": "near k = (0, 0, 0.42)", "distance_to_the_next_valence_band_eV": 0.0}, "ground_state": {"method": "r²SCAN+rVV10", "program": "dft", "energy_above_hull_meV_per_atom": 65, "magnetic_order": "none"}, "notes_on_the_results": {"notes": ["The gap of these bands, 0.21 eV, is well under HSE06's with spin–orbit coupling, 0.60, so a light band's mass is probably too light.", "The remaining notes are on the crystal's structure and ground state.", "In r²SCAN+rVV10, a gap as narrow as this crystal's is often half the real one, or less."], "on_the_method": {"known_error": "These bands' gap is far from HSE06's, which our tests don't cover, and a light band's mass can then be off by a factor of two or more."}}, "run_times": {"this_property": ["r²SCAN+rVV10 single point with band energies, 7 runs (24 atoms, 40 k-points): from 12 s (bands at 2 k-points) to 97 s (bands at 320 k-points) on 16 vCPUs (Intel Xeon), summing to 7.3 min.", "BoltzTraP2, band interpolation and Boltzmann transport (24 atoms, 10 bands, 638 irreducible k-points): 11 s on 4 vCPUs (AMD EPYC).", "Together these used 2.0 vCPU-hours."]}}